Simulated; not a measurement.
{"series": "Wet etching by NH₂O⁻, with 3 further water molecules: Si(SiH₃)–SiH₃, with H or F on the centre", "what_changes": "the number of F groups on the centre", "about": "These values are gathered from the members' own records, and the series may have further members that aren't given here. A pair of members is compared in the methods that have both. The methods disagree on it if two put it in opposite orders, each by more than any stated margin, and it's otherwise too close to tell if one is within that margin. Signs are counted likewise. A percentage is null where the mean size is within the margin. Agreement between methods doesn't show that they're right.", "quantities": [{"quantity": "the free-energy barrier at 25 °C, in kJ/mol, as the largest rise from the separate reactants, their complex or an intermediate", "methods_and_checks": ["Each cluster is a free molecule, whose name gives the bond that breaks after a dash, or as atoms 1 and 2 of its SMILES, and one step's rate isn't a film's etch rate. The functionals' values are def2-TZVPD single points by PySCF 2.15.1, in SMD water unless another continuum is named, on B3LYP-D4's structures, which a learned potential proposed, and with B3LYP-D4's vibrations. Any CCSD(T) is Psi4 1.11's DLPNO, with MP2's correction to the basis limit and ωB97M-V's solvation. The separate reactants are the cluster alone, and the etchant with its waters, each at 1 mol/L but for water, which is pure. Every method's barrier is along the path whose top is the lowest found by ωB97M-V, though it may start from a minimum beside that path, and every method's highest free energy is on that same path, which needn't be the lowest by the other methods. These calculations missed their check against measurements. ωB97M-V's barriers are 13 kJ/mol (17%) off on average for molecules in water, and order 49 of 53 clearly different pairs rightly, but its differences are about as far off as the measured ones are large. Against films' etch rates it's 27 kJ/mol (30%) off for Si, Ge and their compounds, and 44 (54%) too low for metals' oxides. It orders only 24 of 35 clear pairs of films rightly, and wrongly makes nitride faster than silica in dilute HF, and Ge slower than Si in H₂O₂."], "members": [{"member": "SiH₂(SiH₃)–SiH₃", "note": "Associative.", "ωB97M-V": 70.7, "PBE0-D3(BJ)": 79.6, "r²SCAN-D4": 71.3, "LC-ωPBE-D3(BJ)": 89.4, "CCSD(T)": 82.2, "ωB97M-V in C-PCM": 65.6}, {"member": "SiH(SiH₃)F–SiH₃", "note": "Associative.", "ωB97M-V": 53.0, "PBE0-D3(BJ)": 61.0, "r²SCAN-D4": 58.8, "LC-ωPBE-D3(BJ)": 73.5, "CCSD(T)": 60.6, "ωB97M-V in C-PCM": 50.0}], "agreement": {"margin": 4.0, "all methods": {"on_each_member's_sign": {"agree": 2, "disagree": 0}, "on_each_pair's_order": {"agree": 1, "disagree": 0}}, "PBE0-D3(BJ) against ωB97M-V": {"on_each_member's_sign": {"agree": 2, "disagree": 0}, "on_each_pair's_order": {"agree": 1, "disagree": 0}, "mean_difference": 8.45, "mean_absolute_difference_as_percent_of_the_mean_size": 13.7, "mean_absolute_difference_in_changes_between_members_as_percent_of_their_mean_size": 5.1}, "r²SCAN-D4 against ωB97M-V": {"on_each_member's_sign": {"agree": 2, "disagree": 0}, "on_each_pair's_order": {"agree": 1, "disagree": 0}, "mean_difference": 3.2, "mean_absolute_difference_as_percent_of_the_mean_size": 5.2, "mean_absolute_difference_in_changes_between_members_as_percent_of_their_mean_size": 29.4}, "LC-ωPBE-D3(BJ) against ωB97M-V": {"on_each_member's_sign": {"agree": 2, "disagree": 0}, "on_each_pair's_order": {"agree": 1, "disagree": 0}, "mean_difference": 19.6, "mean_absolute_difference_as_percent_of_the_mean_size": 31.7, "mean_absolute_difference_in_changes_between_members_as_percent_of_their_mean_size": 10.2}, "CCSD(T) against ωB97M-V": {"on_each_member's_sign": {"agree": 2, "disagree": 0}, "on_each_pair's_order": {"agree": 1, "disagree": 0}, "mean_difference": 9.55, "mean_absolute_difference_as_percent_of_the_mean_size": 15.4, "mean_absolute_difference_in_changes_between_members_as_percent_of_their_mean_size": 22.0}, "ωB97M-V in C-PCM against ωB97M-V": {"on_each_member's_sign": {"agree": 2, "disagree": 0}, "on_each_pair's_order": {"agree": 1, "disagree": 0}, "mean_difference": -4.05, "mean_absolute_difference_as_percent_of_the_mean_size": 6.5, "mean_absolute_difference_in_changes_between_members_as_percent_of_their_mean_size": 11.9}}}, {"quantity": "the path's highest free energy above the separate reactants at 25 °C, in kJ/mol", "methods_and_checks": ["Each cluster is a free molecule, whose name gives the bond that breaks after a dash, or as atoms 1 and 2 of its SMILES, and one step's rate isn't a film's etch rate. The functionals' values are def2-TZVPD single points by PySCF 2.15.1, in SMD water unless another continuum is named, on B3LYP-D4's structures, which a learned potential proposed, and with B3LYP-D4's vibrations. Any CCSD(T) is Psi4 1.11's DLPNO, with MP2's correction to the basis limit and ωB97M-V's solvation. The separate reactants are the cluster alone, and the etchant with its waters, each at 1 mol/L but for water, which is pure. Every method's barrier is along the path whose top is the lowest found by ωB97M-V, though it may start from a minimum beside that path, and every method's highest free energy is on that same path, which needn't be the lowest by the other methods. These calculations missed their check against measurements. ωB97M-V's barriers are 13 kJ/mol (17%) off on average for molecules in water, and order 49 of 53 clearly different pairs rightly, but its differences are about as far off as the measured ones are large. Against films' etch rates it's 27 kJ/mol (30%) off for Si, Ge and their compounds, and 44 (54%) too low for metals' oxides. It orders only 24 of 35 clear pairs of films rightly, and wrongly makes nitride faster than silica in dilute HF, and Ge slower than Si in H₂O₂."], "members": [{"member": "SiH₂(SiH₃)–SiH₃", "ωB97M-V": 70.7, "PBE0-D3(BJ)": 79.6, "r²SCAN-D4": 71.3, "LC-ωPBE-D3(BJ)": 89.4, "CCSD(T)": 82.2, "ωB97M-V in C-PCM": 65.6}, {"member": "SiH(SiH₃)F–SiH₃", "ωB97M-V": 36.3, "PBE0-D3(BJ)": 35.9, "r²SCAN-D4": 34.5, "LC-ωPBE-D3(BJ)": 45.7, "CCSD(T)": 39.3, "ωB97M-V in C-PCM": 43.9}], "agreement": {"margin": 4.0, "all methods": {"on_each_member's_sign": {"agree": 2, "disagree": 0}, "on_each_pair's_order": {"agree": 1, "disagree": 0}}, "PBE0-D3(BJ) against ωB97M-V": {"on_each_member's_sign": {"agree": 2, "disagree": 0}, "on_each_pair's_order": {"agree": 1, "disagree": 0}, "mean_difference": 4.25, "mean_absolute_difference_as_percent_of_the_mean_size": 8.7, "mean_absolute_difference_in_changes_between_members_as_percent_of_their_mean_size": 27.0}, "r²SCAN-D4 against ωB97M-V": {"on_each_member's_sign": {"agree": 2, "disagree": 0}, "on_each_pair's_order": {"agree": 1, "disagree": 0}, "mean_difference": -0.6, "mean_absolute_difference_as_percent_of_the_mean_size": 2.2, "mean_absolute_difference_in_changes_between_members_as_percent_of_their_mean_size": 7.0}, "LC-ωPBE-D3(BJ) against ωB97M-V": {"on_each_member's_sign": {"agree": 2, "disagree": 0}, "on_each_pair's_order": {"agree": 1, "disagree": 0}, "mean_difference": 14.1, "mean_absolute_difference_as_percent_of_the_mean_size": 26.3, "mean_absolute_difference_in_changes_between_members_as_percent_of_their_mean_size": 27.0}, "CCSD(T) against ωB97M-V": {"on_each_member's_sign": {"agree": 2, "disagree": 0}, "on_each_pair's_order": {"agree": 1, "disagree": 0}, "mean_difference": 7.25, "mean_absolute_difference_as_percent_of_the_mean_size": 13.6, "mean_absolute_difference_in_changes_between_members_as_percent_of_their_mean_size": 24.7}, "ωB97M-V in C-PCM against ωB97M-V": {"on_each_member's_sign": {"agree": 2, "disagree": 0}, "on_each_pair's_order": {"agree": 1, "disagree": 0}, "mean_difference": 1.25, "mean_absolute_difference_as_percent_of_the_mean_size": 11.9, "mean_absolute_difference_in_changes_between_members_as_percent_of_their_mean_size": 36.9}}}]}